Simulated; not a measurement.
{"material": "amorphous Ge₃₁Si₈Se₆₁", "family": "chalcogenide glasses", "design": {"Ge": 31, "As": 0, "Sb": 0, "Si": 8, "Ga": 0, "chalcogens": {"Se": 100}}, "nominal_atomic_percent": {"Ge": 31, "Si": 8, "Se": 61.0}, "method": "One small cell of this glass, which a learned potential quenched from the melt. r²SCAN-D3 in the DFT code relaxed the atoms without spin, in a cell whose volume the potential had set, and HSE06 was run on the result. A gap lies between a cell's highest filled and lowest empty levels at Γ. The gap without tail states leaves about four orbitals per hundred atoms out of each band. The formation energy is from the elements' crystals, with no correction. The quench is many orders of magnitude faster than any real melt's, and the glass has no hydrogen or pores, so a deposited film may be denser or lighter. This composition may crystallise or unmix when it is really melted. In tests r²SCAN-D3 lowered the potential's resting cells by 20 to 75 meV/atom, so the potential's structures are approximate.", "check_against_measurements": "None of these values has been checked against measurements.", "atoms_in_the_cell": {"Ge": 25, "Se": 49, "Si": 7}, "shows_crystalline_order": false, "formation_energy_ev_per_atom": -0.239, "r2scan_gap_ev": 0.78, "r2scan_gap_without_tail_states_ev": 1.696, "hse06_gap_ev": 1.245, "hse06_gap_without_tail_states_ev": 2.201, "relaxation": {"converged": true, "steps": 19, "energy_change_ev": -1.523, "largest_force_left_ev_per_angstrom": 0.056}, "structure_from_the_learned_potential": {"cubic_cell_side_angstrom": 13.354, "positions_angstrom": {"Ge": [[5.566, 5.946, 3.262], [5.767, 8.952, 4.965], [0.556, 9.403, 1.186], [3.456, 10.374, 9.235], [2.18, 11.878, 3.207], [8.335, 11.371, 4.697], [5.568, 12.66, 3.097], [7.803, 3.012, 8.52], [3.375, 6.24, 5.378], [12.819, 7.161, 7.576], [3.896, 12.791, 11.847], [2.934, 1.886, 2.292], [9.834, 5.829, 7.499], [0.833, 3.602, 4.753], [10.212, 11.296, 9.971], [1.52, 0.142, 6.318], [1.959, 4.427, 12.353], [10.722, 7.678, 2.174], [2.937, 2.277, 13.109], [6.536, 5.826, 6.798], [11.353, 2.794, 2.432], [10.257, 9.49, 6.34], [12.13, 12.793, 7.864], [6.755, 11.561, 9.805], [11.77, 0.361, 12.448]], "Se": [[5.845, 8.34, 0.254], [8.748, 3.592, 10.611], [5.737, 9.157, 9.739], [13.067, 7.962, 11.632], [1.656, 3.963, 2.552], [5.813, 5.827, 10.966], [0.679, 10.101, 3.527], [10.749, 0.333, 2.49], [8.95, 3.353, 2.801], [8.068, 6.986, 8.456], [13.198, 6.969, 1.925], [1.723, 0.684, 11.851], [9.554, 9.224, 11.128], [5.963, 4.869, 1.18], [11.729, 5.315, 8.771], [10.568, 10.68, 4.31], [2.513, 4.342, 10.022], [1.023, 5.898, 5.617], [7.957, 10.158, 6.741], [7.383, 7.001, 4.469], [12.46, 11.471, 11.242], [2.981, 10.297, 11.761], [4.399, 7.244, 7.239], [5.137, 2.288, 12.036], [3.856, 11.571, 1.583], [6.471, 11.559, 12.319], [4.505, 12.671, 9.362], [3.838, 7.639, 3.409], [7.033, 0.511, 1.44], [11.9, 3.17, 4.881], [10.128, 6.456, 0.135], [12.912, 4.356, 12.481], [2.293, 2.383, 6.216], [11.873, 1.595, 10.243], [8.536, 0.734, 8.514], [4.698, 4.315, 4.766], [9.272, 0.067, 12.125], [12.722, 13.076, 5.49], [6.927, 10.425, 3.026], [3.221, 12.118, 5.355], [8.84, 3.869, 6.524], [5.429, 3.248, 8.353], [1.164, 12.768, 8.531], [11.347, 10.002, 1.025], [0.966, 0.449, 2.515], [8.039, 0.386, 5.011], [10.866, 7.192, 5.745], [11.748, 10.128, 8.076], [2.714, 6.537, 13.219]], "Si": [[12.358, 6.437, 13.194], [4.697, 3.891, 10.452], [9.623, 1.49, 10.383], [5.208, 9.708, 11.906], [11.519, 9.579, 12.144], [4.962, 6.298, 13.031], [8.664, 1.119, 2.903]]}}, "structure_relaxed_by_dft": {"cubic_cell_side_angstrom": 13.354, "positions_angstrom": {"Ge": [[5.727, 5.979, 3.051], [5.959, 9.047, 4.688], [0.648, 9.218, 1.36], [2.84, 11.049, 8.574], [2.073, 11.772, 3.383], [8.598, 11.399, 4.683], [5.597, 12.548, 3.39], [7.901, 2.989, 8.56], [3.534, 6.291, 5.178], [12.807, 7.231, 7.787], [3.891, 12.925, 11.326], [3.038, 1.694, 2.781], [9.834, 5.792, 7.632], [0.803, 3.826, 4.612], [10.063, 10.998, 9.927], [1.316, 0.437, 6.412], [2.053, 4.155, 12.342], [10.804, 7.568, 2.264], [3.205, 2.203, 0.14], [6.589, 5.853, 6.636], [11.215, 2.819, 2.337], [10.355, 9.36, 6.337], [12.079, 12.848, 8.288], [6.736, 11.589, 9.675], [11.841, 0.268, 12.44]], "Se": [[5.497, 8.521, 13.277], [8.747, 3.584, 10.672], [5.77, 9.27, 9.542], [12.977, 7.871, 11.697], [1.708, 3.748, 2.449], [5.732, 5.686, 10.81], [0.872, 9.775, 3.767], [10.608, 0.288, 2.4], [8.837, 3.345, 2.99], [8.047, 7.041, 8.384], [13.255, 6.808, 1.952], [1.986, 0.39, 12.387], [9.352, 9.201, 11.492], [6.249, 5.107, 0.918], [11.63, 5.503, 9.065], [10.875, 10.78, 4.506], [2.463, 3.874, 9.963], [1.215, 6.073, 5.41], [8.059, 10.05, 6.627], [7.502, 7.075, 4.236], [12.296, 11.29, 11.192], [2.72, 10.559, 11.245], [4.518, 7.315, 7.018], [5.192, 2.078, 11.945], [3.871, 11.442, 1.906], [5.922, 11.831, 12.208], [4.534, 12.955, 9.001], [4.029, 7.667, 3.168], [6.695, 0.655, 1.708], [11.851, 3.708, 4.656], [10.198, 6.156, 0.291], [13.016, 4.186, 12.448], [2.201, 2.638, 6.196], [11.9, 1.54, 10.135], [8.545, 0.698, 8.608], [4.764, 4.343, 4.478], [9.356, 0.259, 12.329], [12.395, 0.355, 6.005], [7.261, 10.535, 2.91], [2.935, 12.233, 5.607], [9.06, 3.765, 6.635], [5.531, 3.229, 8.261], [1.267, 13.127, 8.763], [11.45, 9.914, 1.168], [0.921, 0.369, 2.706], [8.155, 0.319, 5.106], [10.999, 7.047, 5.822], [11.637, 9.638, 8.285], [2.694, 6.37, 13.04]], "Si": [[12.397, 6.244, 13.221], [4.677, 3.692, 10.34], [9.642, 1.47, 10.476], [4.881, 9.821, 11.509], [11.418, 9.454, 12.308], [4.936, 6.339, 12.838], [8.556, 1.113, 2.927]]}}, "run_times": ["a learned potential's quench at 0.5 K/ps in LAMMPS, 4 melts to a run, 4 runs (400 atoms): 6,166 to 7,473 s each on 4 vCPUs (AMD EPYC).", "a learned potential's quench of 6 small cells in LAMMPS (80 atoms): 316 s on 4 vCPUs (AMD EPYC).", "r²SCAN-D3 relaxation, 6 runs (80 to 82 atoms): 162 to 381 s each on 16 vCPUs (AMD EPYC, Intel Xeon).", "r²SCAN-D3 single point, 6 runs (80 to 82 atoms): 9 to 37 s each on 16 vCPUs (AMD EPYC, Intel Xeon).", "HSE06 single point, 6 runs (80 to 82 atoms): 28 to 55 s each on 16 vCPUs (AMD EPYC)."]}